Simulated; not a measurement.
{"series": "Thermal ALD from TiCpCl3 and AlCl3 and then H2", "what_changes": "the film or its face", "about": "These values are gathered from the members' own records, and the series may have further members that aren't given here. A pair of members is compared in the methods that have both. The methods disagree on it if two put it in opposite orders, each by more than any stated margin, and it's otherwise too close to tell if one is within that margin. Signs are counted likewise. A percentage is null where the mean size is within the margin. Agreement between methods doesn't show that they're right.", "quantities": [{"quantity": "the lowest temperature at which one dose of the precursor by itself leaves a C atom a nm² in broken ligands, in K", "methods_and_checks": ["Our own mean-field simulations of thermal ALD on one face of the film, every 25 °C from 50 to 650 °C, with rate constants from plane-wave DFT: rev-vdW-DF2's structures and vibrations, and each functional's single points. Doses are 10 Pa of the precursor for 2 s and 100 Pa of each co-reactant for 10 s. optB88-vdW is close kin to rev-vdW-DF2, and RPBE has no dispersion, which can give a molecule a false barrier to landing. The model has only the film's own surface and buries free carbon only where a quantity says so, so it can miss the decomposition that ends a real window. It assumes that by-products never return, so that an uphill cycle can run, that a dose of Si or B limits itself, and that just one layer of a compound film can react in a cycle, and mixes freely. It also assumes that H and a co-reactant's own species don't crowd the precursor's, though in DFT's layers they do. Many windows rest on that, so a note gives rev-vdW-DF2's value with shared crowding where it differs. Each cycle has its own list of steps, whose choice can change a carbon-bearing precursor's growth hundreds of times, and decide whether there is any. A full layer can jam, since a step's products need their whole size in it, which can give a false lack of growth. Growth can be very sensitive to those sizes: making one residue 7% smaller cut one cycle's a hundredfold, and giving fragments that differ only in H their own sizes, in place of one, moved some onsets by over 200 K, in several functionals alike. Growth counts as the film's where it's near its composition, the precursor doesn't go on depositing with its residues, and no one foreign solid stays favoured, with over one atom a nm² of its foreign elements on the face, through all the doses (in unlimited growth, the precursor's) of the last cycle, or of most of the last ones where they swing. One usually is after some dose, so a real film may be impure. Growth doesn't count as self-limited where a longer dose of the precursor, or of a co-reactant with Al or Zn, was found to raise the deposit steeply, to several layers. All four functionals put every checked deposition from a halide, a carbonyl or RuO4 too far uphill, by about half of its enthalpy's mean size, so a lack of growth, or etching, may be false even where they agree. This model missed our pass mark against published processes (70% of each outcome right, and temperatures within 50 K, better than guessing their median and 75% in order). So did an earlier version, whose cases guided its changes. It ran at its own doses, on flat faces, and is fitted to no case, but wasn't built blind to any. Growth counted, self-limited or not, at any temperature that the paper tried, unless one foreign solid stayed favoured. The figures are rev-vdW-DF2's. Its new cases are too few for a pass. Of 6 processes that grew the metal, it grew it in 3, but all of those are just old cases with one more dose. In 6 that grew an oxide or a nitride, it grew no metal, but nothing else either. For 7 precursors, its temperatures of decomposition were a mean 219 K from the published ones (42% of the absolute temperature; +162 K with its sign), or 120 K (23%; +40 K) if their carbon can become graphite, against 85 K for guessing their median. Many of the published ones are only upper bounds, and one is disputed. On the old cases, which are no test of the changes, it grew the metal in 19 of the 24 that did (RPBE in 4, and rev-vdW-DF2 in 2 if every adsorbate crowds every other), and wrongly in 3 of the 11 that didn't. It was off by 78 K (16%; +58 K) in 18 lowest reported temperatures of growth, against 47 K for guessing, and by 267 K (50%; +255 K) in 8 of decomposition, or 126 K (24%; +37 K) with graphite, against 86 K. Temperatures outside 50 to 650 °C count as those ends, and without graphite 9 of the 15 precursors didn't decompose below 650 °C. Most of the processes that grew the metal burn the ligands of Ru, Rh or Ir, and none confirms the model's growth from a chloride, or of a silicide or an aluminide. The model also missed our pass mark on published processes for Co, Cu, Ni, Pt, W and four nitrides, with no silicide or aluminide among them. They were listed beforehand, but the model was then changed after runs on closely related cycles, and a few weren't calculated. In rev-vdW-DF2 it grew the metal in 13 of 15 that did (7 if every adsorbate crowds every other, and 4 in RPBE), though two of those were only a Cu precursor's own decomposition. The count stayed at 13 until more of nitrogen's steps were added, which made it 14, but that came after these results had been seen, so the gain is no test. It grew the metal in just 2 of 12 more that had been set aside as poorer tests. It grew a conducting nitride in 2 of 10 that did, and only from 450 °C. Of 28 that gave an oxide, another nitride or nothing, it wrongly grew the conductor in 11 (4 with that crowding), and nothing in 14. With O₂ or O₃ as the only co-reactant, all 12 processes of Co, Cu, Ni and W really gave oxides, but it gave the metal in 7. It was off by a mean 122 K (23% of the absolute temperature; +89 K with its sign) in 11 lowest reported temperatures of growth, most of all on the nitrides, against 79 K for guessing their median. In 11 temperatures of decomposition, many only bounds and none on Cu or Ni, it was off by 264 K (51%; +264 K), or 135 K (26%; +84 K) with graphite, against 66 K. Those figures count as 650 °C the 2 that didn't grow below that, and the 7 that didn't decompose (1 with graphite)."], "members": [{"member": "Al₃Ti(110)", "note": "None up to 923 K in RPBE. With shared crowding, 548 K. The precursor's carbon has no sink in the model's main runs, so any that stays shuts the face, and limits the growth by assumption. A lack of deposition by the precursor alone, or a window's upper end, is therefore no sign that it's stable. In the other limit, if its carbon can also become graphite with no barrier, which may be too easy, the precursor alone first goes on depositing at 350 °C in rev-vdW-DF2. Only bare C atoms and chains become graphite, so any other fragments can jam the face, and delay that by over 100 K.", "rev-vdW-DF2": 498.0, "r²SCAN+rVV10": 573.0, "optB88-vdW": 548.0}, {"member": "γ-TiAl(110)", "note": "None up to 923 K in RPBE. With shared crowding, 698 K. The precursor's carbon has no sink in the model's main runs, so any that stays shuts the face, and limits the growth by assumption. A lack of deposition by the precursor alone, or a window's upper end, is therefore no sign that it's stable. In the other limit, if its carbon can also become graphite with no barrier, which may be too easy, the precursor alone first goes on depositing at 425 °C in rev-vdW-DF2. Only bare C atoms and chains become graphite, so any other fragments can jam the face, and delay that by over 100 K. Near or below the simulated amounts of C* and Cl*, DFT's layers rebuild the face or react, so their saturation is unsure, and a real face may go on reacting.", "rev-vdW-DF2": 548.0, "r²SCAN+rVV10": 573.0, "optB88-vdW": 573.0}], "agreement": {"margin": 25.0, "all methods": {"on_each_member's_sign": {"agree": 2, "disagree": 0}, "on_each_pair's_order": {"agree": 0, "disagree": 0, "too_close_to_tell": 1}}, "r²SCAN+rVV10 against rev-vdW-DF2": {"on_each_member's_sign": {"agree": 2, "disagree": 0}, "on_each_pair's_order": {"agree": 0, "disagree": 0, "too_close_to_tell": 1}, "mean_difference": 50.0, "mean_absolute_difference_as_percent_of_the_mean_size": 9.6, "mean_absolute_difference_in_changes_between_members_as_percent_of_their_mean_size": 100.0}, "optB88-vdW against rev-vdW-DF2": {"on_each_member's_sign": {"agree": 2, "disagree": 0}, "on_each_pair's_order": {"agree": 0, "disagree": 0, "too_close_to_tell": 1}, "mean_difference": 37.5, "mean_absolute_difference_as_percent_of_the_mean_size": 7.2, "mean_absolute_difference_in_changes_between_members_as_percent_of_their_mean_size": 50.0}}}, {"quantity": "the lowest temperature at which the precursor by itself goes on depositing if its carbon can also become graphite with no barrier, in K", "methods_and_checks": ["Our own mean-field simulations of thermal ALD on one face of the film, every 25 °C from 50 to 650 °C, with rate constants from plane-wave DFT: rev-vdW-DF2's structures and vibrations, and each functional's single points. Doses are 10 Pa of the precursor for 2 s and 100 Pa of each co-reactant for 10 s. optB88-vdW is close kin to rev-vdW-DF2, and RPBE has no dispersion, which can give a molecule a false barrier to landing. The model has only the film's own surface and buries free carbon only where a quantity says so, so it can miss the decomposition that ends a real window. It assumes that by-products never return, so that an uphill cycle can run, that a dose of Si or B limits itself, and that just one layer of a compound film can react in a cycle, and mixes freely. It also assumes that H and a co-reactant's own species don't crowd the precursor's, though in DFT's layers they do. Many windows rest on that, so a note gives rev-vdW-DF2's value with shared crowding where it differs. Each cycle has its own list of steps, whose choice can change a carbon-bearing precursor's growth hundreds of times, and decide whether there is any. A full layer can jam, since a step's products need their whole size in it, which can give a false lack of growth. Growth can be very sensitive to those sizes: making one residue 7% smaller cut one cycle's a hundredfold, and giving fragments that differ only in H their own sizes, in place of one, moved some onsets by over 200 K, in several functionals alike. Growth counts as the film's where it's near its composition, the precursor doesn't go on depositing with its residues, and no one foreign solid stays favoured, with over one atom a nm² of its foreign elements on the face, through all the doses (in unlimited growth, the precursor's) of the last cycle, or of most of the last ones where they swing. One usually is after some dose, so a real film may be impure. Growth doesn't count as self-limited where a longer dose of the precursor, or of a co-reactant with Al or Zn, was found to raise the deposit steeply, to several layers. All four functionals put every checked deposition from a halide, a carbonyl or RuO4 too far uphill, by about half of its enthalpy's mean size, so a lack of growth, or etching, may be false even where they agree. This model missed our pass mark against published processes (70% of each outcome right, and temperatures within 50 K, better than guessing their median and 75% in order). So did an earlier version, whose cases guided its changes. It ran at its own doses, on flat faces, and is fitted to no case, but wasn't built blind to any. Growth counted, self-limited or not, at any temperature that the paper tried, unless one foreign solid stayed favoured. The figures are rev-vdW-DF2's. Its new cases are too few for a pass. Of 6 processes that grew the metal, it grew it in 3, but all of those are just old cases with one more dose. In 6 that grew an oxide or a nitride, it grew no metal, but nothing else either. For 7 precursors, its temperatures of decomposition were a mean 219 K from the published ones (42% of the absolute temperature; +162 K with its sign), or 120 K (23%; +40 K) if their carbon can become graphite, against 85 K for guessing their median. Many of the published ones are only upper bounds, and one is disputed. On the old cases, which are no test of the changes, it grew the metal in 19 of the 24 that did (RPBE in 4, and rev-vdW-DF2 in 2 if every adsorbate crowds every other), and wrongly in 3 of the 11 that didn't. It was off by 78 K (16%; +58 K) in 18 lowest reported temperatures of growth, against 47 K for guessing, and by 267 K (50%; +255 K) in 8 of decomposition, or 126 K (24%; +37 K) with graphite, against 86 K. Temperatures outside 50 to 650 °C count as those ends, and without graphite 9 of the 15 precursors didn't decompose below 650 °C. Most of the processes that grew the metal burn the ligands of Ru, Rh or Ir, and none confirms the model's growth from a chloride, or of a silicide or an aluminide. The model also missed our pass mark on published processes for Co, Cu, Ni, Pt, W and four nitrides, with no silicide or aluminide among them. They were listed beforehand, but the model was then changed after runs on closely related cycles, and a few weren't calculated. In rev-vdW-DF2 it grew the metal in 13 of 15 that did (7 if every adsorbate crowds every other, and 4 in RPBE), though two of those were only a Cu precursor's own decomposition. The count stayed at 13 until more of nitrogen's steps were added, which made it 14, but that came after these results had been seen, so the gain is no test. It grew the metal in just 2 of 12 more that had been set aside as poorer tests. It grew a conducting nitride in 2 of 10 that did, and only from 450 °C. Of 28 that gave an oxide, another nitride or nothing, it wrongly grew the conductor in 11 (4 with that crowding), and nothing in 14. With O₂ or O₃ as the only co-reactant, all 12 processes of Co, Cu, Ni and W really gave oxides, but it gave the metal in 7. It was off by a mean 122 K (23% of the absolute temperature; +89 K with its sign) in 11 lowest reported temperatures of growth, most of all on the nitrides, against 79 K for guessing their median. In 11 temperatures of decomposition, many only bounds and none on Cu or Ni, it was off by 264 K (51%; +264 K), or 135 K (26%; +84 K) with graphite, against 66 K. Those figures count as 650 °C the 2 that didn't grow below that, and the 7 that didn't decompose (1 with graphite)."], "members": [{"member": "Al₃Ti(110)", "note": "No temperature can be given in RPBE. The precursor's carbon has no sink in the model's main runs, so any that stays shuts the face, and limits the growth by assumption. A lack of deposition by the precursor alone, or a window's upper end, is therefore no sign that it's stable. In the other limit, if its carbon can also become graphite with no barrier, which may be too easy, the precursor alone first goes on depositing at 350 °C in rev-vdW-DF2. Only bare C atoms and chains become graphite, so any other fragments can jam the face, and delay that by over 100 K.", "rev-vdW-DF2": 623.0, "r²SCAN+rVV10": 648.0, "optB88-vdW": 623.0}, {"member": "γ-TiAl(110)", "note": "No temperature can be given in RPBE. With shared crowding, 723 K. The precursor's carbon has no sink in the model's main runs, so any that stays shuts the face, and limits the growth by assumption. A lack of deposition by the precursor alone, or a window's upper end, is therefore no sign that it's stable. In the other limit, if its carbon can also become graphite with no barrier, which may be too easy, the precursor alone first goes on depositing at 425 °C in rev-vdW-DF2. Only bare C atoms and chains become graphite, so any other fragments can jam the face, and delay that by over 100 K. Near or below the simulated amounts of C* and Cl*, DFT's layers rebuild the face or react, so their saturation is unsure, and a real face may go on reacting.", "rev-vdW-DF2": 698.0, "r²SCAN+rVV10": 773.0, "optB88-vdW": 698.0}], "agreement": {"margin": 25.0, "all methods": {"on_each_member's_sign": {"agree": 2, "disagree": 0}, "on_each_pair's_order": {"agree": 1, "disagree": 0}}, "r²SCAN+rVV10 against rev-vdW-DF2": {"on_each_member's_sign": {"agree": 2, "disagree": 0}, "on_each_pair's_order": {"agree": 1, "disagree": 0}, "mean_difference": 50.0, "mean_absolute_difference_as_percent_of_the_mean_size": 7.6, "mean_absolute_difference_in_changes_between_members_as_percent_of_their_mean_size": 66.7}, "optB88-vdW against rev-vdW-DF2": {"on_each_member's_sign": {"agree": 2, "disagree": 0}, "on_each_pair's_order": {"agree": 1, "disagree": 0}, "mean_difference": 0.0, "mean_absolute_difference_as_percent_of_the_mean_size": 0.0, "mean_absolute_difference_in_changes_between_members_as_percent_of_their_mean_size": 0.0}}}, {"quantity": "the width of the film's window of self-limited growth up to 400 °C, in K (25 for each temperature in it)", "methods_and_checks": ["Our own mean-field simulations of thermal ALD on one face of the film, every 25 °C from 50 to 650 °C, with rate constants from plane-wave DFT: rev-vdW-DF2's structures and vibrations, and each functional's single points. Doses are 10 Pa of the precursor for 2 s and 100 Pa of each co-reactant for 10 s. optB88-vdW is close kin to rev-vdW-DF2, and RPBE has no dispersion, which can give a molecule a false barrier to landing. The model has only the film's own surface and buries free carbon only where a quantity says so, so it can miss the decomposition that ends a real window. It assumes that by-products never return, so that an uphill cycle can run, that a dose of Si or B limits itself, and that just one layer of a compound film can react in a cycle, and mixes freely. It also assumes that H and a co-reactant's own species don't crowd the precursor's, though in DFT's layers they do. Many windows rest on that, so a note gives rev-vdW-DF2's value with shared crowding where it differs. Each cycle has its own list of steps, whose choice can change a carbon-bearing precursor's growth hundreds of times, and decide whether there is any. A full layer can jam, since a step's products need their whole size in it, which can give a false lack of growth. Growth can be very sensitive to those sizes: making one residue 7% smaller cut one cycle's a hundredfold, and giving fragments that differ only in H their own sizes, in place of one, moved some onsets by over 200 K, in several functionals alike. Growth counts as the film's where it's near its composition, the precursor doesn't go on depositing with its residues, and no one foreign solid stays favoured, with over one atom a nm² of its foreign elements on the face, through all the doses (in unlimited growth, the precursor's) of the last cycle, or of most of the last ones where they swing. One usually is after some dose, so a real film may be impure. Growth doesn't count as self-limited where a longer dose of the precursor, or of a co-reactant with Al or Zn, was found to raise the deposit steeply, to several layers. All four functionals put every checked deposition from a halide, a carbonyl or RuO4 too far uphill, by about half of its enthalpy's mean size, so a lack of growth, or etching, may be false even where they agree. This model missed our pass mark against published processes (70% of each outcome right, and temperatures within 50 K, better than guessing their median and 75% in order). So did an earlier version, whose cases guided its changes. It ran at its own doses, on flat faces, and is fitted to no case, but wasn't built blind to any. Growth counted, self-limited or not, at any temperature that the paper tried, unless one foreign solid stayed favoured. The figures are rev-vdW-DF2's. Its new cases are too few for a pass. Of 6 processes that grew the metal, it grew it in 3, but all of those are just old cases with one more dose. In 6 that grew an oxide or a nitride, it grew no metal, but nothing else either. For 7 precursors, its temperatures of decomposition were a mean 219 K from the published ones (42% of the absolute temperature; +162 K with its sign), or 120 K (23%; +40 K) if their carbon can become graphite, against 85 K for guessing their median. Many of the published ones are only upper bounds, and one is disputed. On the old cases, which are no test of the changes, it grew the metal in 19 of the 24 that did (RPBE in 4, and rev-vdW-DF2 in 2 if every adsorbate crowds every other), and wrongly in 3 of the 11 that didn't. It was off by 78 K (16%; +58 K) in 18 lowest reported temperatures of growth, against 47 K for guessing, and by 267 K (50%; +255 K) in 8 of decomposition, or 126 K (24%; +37 K) with graphite, against 86 K. Temperatures outside 50 to 650 °C count as those ends, and without graphite 9 of the 15 precursors didn't decompose below 650 °C. Most of the processes that grew the metal burn the ligands of Ru, Rh or Ir, and none confirms the model's growth from a chloride, or of a silicide or an aluminide. The model also missed our pass mark on published processes for Co, Cu, Ni, Pt, W and four nitrides, with no silicide or aluminide among them. They were listed beforehand, but the model was then changed after runs on closely related cycles, and a few weren't calculated. In rev-vdW-DF2 it grew the metal in 13 of 15 that did (7 if every adsorbate crowds every other, and 4 in RPBE), though two of those were only a Cu precursor's own decomposition. The count stayed at 13 until more of nitrogen's steps were added, which made it 14, but that came after these results had been seen, so the gain is no test. It grew the metal in just 2 of 12 more that had been set aside as poorer tests. It grew a conducting nitride in 2 of 10 that did, and only from 450 °C. Of 28 that gave an oxide, another nitride or nothing, it wrongly grew the conductor in 11 (4 with that crowding), and nothing in 14. With O₂ or O₃ as the only co-reactant, all 12 processes of Co, Cu, Ni and W really gave oxides, but it gave the metal in 7. It was off by a mean 122 K (23% of the absolute temperature; +89 K with its sign) in 11 lowest reported temperatures of growth, most of all on the nitrides, against 79 K for guessing their median. In 11 temperatures of decomposition, many only bounds and none on Cu or Ni, it was off by 264 K (51%; +264 K), or 135 K (26%; +84 K) with graphite, against 66 K. Those figures count as 650 °C the 2 that didn't grow below that, and the 7 that didn't decompose (1 with graphite)."], "members": [{"member": "Al₃Ti(110)", "note": "The precursor's carbon has no sink in the model's main runs, so any that stays shuts the face, and limits the growth by assumption. A lack of deposition by the precursor alone, or a window's upper end, is therefore no sign that it's stable. In the other limit, if its carbon can also become graphite with no barrier, which may be too easy, the precursor alone first goes on depositing at 350 °C in rev-vdW-DF2. Only bare C atoms and chains become graphite, so any other fragments can jam the face, and delay that by over 100 K. In rev-vdW-DF2 at 375 to 400 °C a dose converts or removes nearly all of the main solid in the one layer within reach, so with a deeper reach it might go on.", "rev-vdW-DF2": 0.0, "r²SCAN+rVV10": 0.0, "optB88-vdW": 0.0, "RPBE": 0.0}, {"member": "γ-TiAl(110)", "note": "The precursor's carbon has no sink in the model's main runs, so any that stays shuts the face, and limits the growth by assumption. A lack of deposition by the precursor alone, or a window's upper end, is therefore no sign that it's stable. In the other limit, if its carbon can also become graphite with no barrier, which may be too easy, the precursor alone first goes on depositing at 425 °C in rev-vdW-DF2. Only bare C atoms and chains become graphite, so any other fragments can jam the face, and delay that by over 100 K. In rev-vdW-DF2 at 150 and 300 to 400 °C a dose converts or removes nearly all of the main solid in the one layer within reach, so with a deeper reach it might go on. Near or below the simulated amounts of C* and Cl*, DFT's layers rebuild the face or react, so their saturation is unsure, and a real face may go on reacting.", "rev-vdW-DF2": 0.0, "r²SCAN+rVV10": 0.0, "optB88-vdW": 0.0, "RPBE": 0.0}], "agreement": {"margin": 25.0, "all methods but RPBE": {"on_each_member's_sign": {"agree": 0, "disagree": 0, "too_close_to_tell": 2}, "on_each_pair's_order": {"agree": 0, "disagree": 0, "too_close_to_tell": 1}}, "all methods": {"on_each_member's_sign": {"agree": 0, "disagree": 0, "too_close_to_tell": 2}, "on_each_pair's_order": {"agree": 0, "disagree": 0, "too_close_to_tell": 1}}, "r²SCAN+rVV10 against rev-vdW-DF2": {"on_each_member's_sign": {"agree": 0, "disagree": 0, "too_close_to_tell": 2}, "on_each_pair's_order": {"agree": 0, "disagree": 0, "too_close_to_tell": 1}, "mean_difference": 0.0, "mean_absolute_difference_as_percent_of_the_mean_size": null, "mean_absolute_difference_in_changes_between_members_as_percent_of_their_mean_size": null}, "optB88-vdW against rev-vdW-DF2": {"on_each_member's_sign": {"agree": 0, "disagree": 0, "too_close_to_tell": 2}, "on_each_pair's_order": {"agree": 0, "disagree": 0, "too_close_to_tell": 1}, "mean_difference": 0.0, "mean_absolute_difference_as_percent_of_the_mean_size": null, "mean_absolute_difference_in_changes_between_members_as_percent_of_their_mean_size": null}, "RPBE against rev-vdW-DF2": {"on_each_member's_sign": {"agree": 0, "disagree": 0, "too_close_to_tell": 2}, "on_each_pair's_order": {"agree": 0, "disagree": 0, "too_close_to_tell": 1}, "mean_difference": 0.0, "mean_absolute_difference_as_percent_of_the_mean_size": null, "mean_absolute_difference_in_changes_between_members_as_percent_of_their_mean_size": null}}}]}